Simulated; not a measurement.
{"series": "Local modes of O_P(+1) across hosts", "what_changes": "the host", "about": "These values are gathered from the members' own records, and the series may have further members that aren't given here. A pair of members is compared in the methods that have both. The methods disagree on it if two put it in opposite orders, each by more than any stated margin, and it's otherwise too close to tell if one is within that margin. Signs are counted likewise. A percentage is null where the mean size is within the margin. Agreement between methods doesn't show that they're right.", "quantities": [{"quantity": "the harmonic wavenumber of the highest local vibrational mode of the defect's light atoms and their neighbours, in cm⁻¹", "methods_and_checks": ["Plane-wave PAW DFT in VASP, by finite displacements, in cells of 64 to 224 sites. Each method relaxes the defect itself, on one fixed lattice. A mode counts as local only outside the host's phonon bands, so a defect with none may still vibrate faster than one whose mode lies in a gap between them. Another method's value is for the mode that is highest in r²SCAN, though it may not be that method's own highest. It's r²SCAN's value times their ratio, which may be from a smaller cell or fewer k-points. A small v is a vacancy. For modes of heavier atoms, r²SCAN passed a check against 45 measured lines in semiconductors, with none in an oxide. It found no mode for one. Its harmonic values of the rest were 2.0% off on average and 9% at worst, and its changes between defects in one host were 8% off, with the right sign in 269 of the 270 that were over 3%. HSE06 was about 2% off, and PBEsol and RPBE 3 to 4% too low."], "members": [{"member": "zinc-blende GaP", "note": "In r²SCAN it lies 4% above the host's phonon bands, but so near them that the longest longitudinal optical waves, which the cell lacks, may reach it. The light atom with the largest share is O (60%), which is nearest to Ga at 2.03 Å and Ga at 2.03 Å.", "r²SCAN": 414.0, "HSE06": 423.0, "PBEsol": 400.0}, {"member": "zinc-blende InP", "note": "In r²SCAN it lies in the gap between the host's phonon bands, from 179 to 295 cm⁻¹. The light atom with the largest share is O (65%), which is nearest to In at 2.37 Å and In at 2.37 Å.", "r²SCAN": 258.0, "HSE06": 262.0, "PBEsol": 264.0, "RPBE": 265.0}], "agreement": {"margin": 10.0, "all methods": {"on_each_member's_sign": {"agree": 2, "disagree": 0}, "on_each_pair's_order": {"agree": 1, "disagree": 0}}, "HSE06 against r²SCAN": {"on_each_member's_sign": {"agree": 2, "disagree": 0}, "on_each_pair's_order": {"agree": 1, "disagree": 0}, "mean_difference": 6.5, "mean_absolute_difference_as_percent_of_the_mean_size": 1.9, "mean_absolute_difference_in_changes_between_members_as_percent_of_their_mean_size": 3.2}, "PBEsol against r²SCAN": {"on_each_member's_sign": {"agree": 2, "disagree": 0}, "on_each_pair's_order": {"agree": 1, "disagree": 0}, "mean_difference": -4.0, "mean_absolute_difference_as_percent_of_the_mean_size": 3.0, "mean_absolute_difference_in_changes_between_members_as_percent_of_their_mean_size": 12.8}}}]}